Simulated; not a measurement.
{"formula": "Ti3TaAl2", "space_group": "P-3m1", "property": "orbital make-up of the electronic states", "method": {"name": "r²SCAN, with Löwdin's projections of the states", "program": "our DFT code", "known_error": "In our tests on 61 crystals, our DFT code and VASP agreed within 0.05 eV on a centre and 1 point on a share nine times in ten, but another choice of orbitals often changes a share by 10 to 60% of itself, and typically moves a centre by 0.1 eV, or by 0.3 for an early metal's d and 0.7 for a metal's p."}, "notes": ["Our DFT code projects the states on free atoms' orbitals, made orthogonal by Löwdin's method, and our own script averages over energy, so counts and shares are approximate.", "A shell's centre is the mean energy of the middle 80% of its filled states, over all its element's atoms, and its marks are the means around their 10% and 90% points. Its count includes its share of the bonds, so a formally empty shell has one too.", "Energies are from the Fermi level, and states are counted down to −17 eV. A shell may have gaps between its marks, so its centre is a mean and needn't be a level. Weight in a distant band can pull a mark far out, and the centre too.", "Densities of states are of both spins, and are converged to about 5%, except beside narrow peaks and in dips. Those at the Fermi level are averaged over about 0.1 eV, so beside a steep edge they take in its tail.", "The rest of the states lies in shells that aren't named, such as most elements' outer s, or in no orbital, as between the atoms. Most metals' empty p shells aren't projected on, so their neighbours' counts and shares take in part of that weight.", "These states are calculated without spin–orbit coupling, which would split Ta 5d."], "structure": {"cell": {"a": 4.566, "c": 5.474}, "sites": [["Ti", "1a", 0, 0, 0], ["Ti", "2d", "1/3", "2/3", 0.2686], ["Ta", "1b", 0, 0, 0.5], ["Al", "2d", "1/3", "2/3", 0.7626]], "relaxed_in": "r²SCAN", "starting_structure": "a guess, made by putting other elements into another crystal's structure, and relaxing or resizing it with learned potentials"}, "values": {"filled_shells": {"Ti 3d": {"electrons_per_atom": 2.9, "centre_eV": -1.3, "lower_mark_eV": -3.6, "upper_mark_eV": -0.2}, "Ta 5d": {"electrons_per_atom": 4.1, "centre_eV": -1.55, "lower_mark_eV": -4.0, "upper_mark_eV": -0.3}, "Al 3p": {"electrons_per_atom": 2.5, "centre_eV": -2.3, "lower_mark_eV": -4.8, "upper_mark_eV": -0.7}}, "states_at_the_fermi_level_per_eV_per_atom": 1.05, "mean_states_per_eV_per_atom_in_ranges_from_the_fermi_level": {"−1.5 to 0 eV": 1.15, "−0.3 to 0 eV": 1.19, "0 to 0.3 eV": 0.56, "0 to 1.5 eV": 0.74}, "shares_at_the_fermi_level_percent": {"Ti 3d": 65, "Ta 5d": 21, "Al 3p": 8, "the rest": 7}, "states_at_the_fermi_level_per_eV_per_atom_of_its_element": {"Ti 3d": 1.36, "Ta 5d": 1.31, "Al 3p": 0.24}}, "ground_state": {"method": "r²SCAN", "program": "our DFT code", "energy_above_hull_meV_per_atom": 5, "magnetic_order": "none"}, "notes_on_the_results": {"notes": ["Within 1.5 eV of the Fermi level the density of states, per eV and atom and averaged over about 0.1 eV, is highest (1.29) at −1.45 eV. It stays above half of that from −1.58 to +0.13 eV, which reaches beyond those 1.5 eV. Within 1.5 eV of the Fermi level it is lowest (0.33) at +0.30 eV."]}, "run_times": {"this_property": ["Our DFT code, r²SCAN single point with density of states (6 atoms, 567 k-points, 3,468-point k-mesh for the density of states): 9 s on 16 vCPUs (AMD EPYC)."]}}